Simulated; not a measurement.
{"series": "Wet etching by HF with H₃O⁺, with 3 further water molecules: Ge–OH, with H or GeH₃ on the centre", "what_changes": "the number of GeH₃ groups on the centre", "about": "These values are gathered from the members' own records, and the series may have further members that aren't given here. A pair of members is compared in the methods that have both. The methods disagree on it if two put it in opposite orders, each by more than any stated margin, and it's otherwise too close to tell if one is within that margin. Signs are counted likewise. A percentage is null where the mean size is within the margin. Agreement between methods doesn't show that they're right.", "quantities": [{"quantity": "the free-energy barrier at 25 °C, in kJ/mol, as the largest rise from the separate reactants, their complex or an intermediate", "methods_and_checks": ["Each cluster is a free molecule, whose name gives the bond that breaks after a dash, or as atoms 1 and 2 of its SMILES, and one step's rate isn't a film's etch rate. The functionals' values are def2-TZVPD single points by PySCF 2.15.1, in SMD water unless another continuum is named, on B3LYP-D4's structures, which a learned potential proposed, and with B3LYP-D4's vibrations. Any CCSD(T) is Psi4 1.11's DLPNO, with MP2's correction to the basis limit and ωB97M-V's solvation. The separate reactants are the cluster alone, and the etchant with its waters, each at 1 mol/L but for water, which is pure. Every method's barrier is along the path whose top is the lowest found by ωB97M-V, though it may start from a minimum beside that path, and every method's highest free energy is on that same path, which needn't be the lowest by the other methods. These calculations missed their check against measurements. ωB97M-V's barriers are 13 kJ/mol (17%) off on average for molecules in water, and order 49 of 53 clearly different pairs rightly, but its differences are about as far off as the measured ones are large. Against films' etch rates it's 27 kJ/mol (30%) off for Si, Ge and their compounds, and 44 (54%) too low for metals' oxides. It orders only 24 of 35 clear pairs of films rightly, and wrongly makes nitride faster than silica in dilute HF, and Ge slower than Si in H₂O₂.", "The etchant's parts start together, and the cost of bringing them together from a dilute bath is left out."], "members": [{"member": "GeH₃–OH", "note": "Associative. Its zero leaves out the coming together of HF and H₃O⁺ from a dilute bath, whose free energy is +21 kJ/mol by ωB97M-V at 1 mol/L, from three waters round each.", "ωB97M-V": 11.1, "PBE0-D3(BJ)": 17.9, "r²SCAN-D4": 17.0, "LC-ωPBE-D3(BJ)": 16.8, "CCSD(T)": 15.6, "ωB97M-V in C-PCM": 10.9}, {"member": "GeH₂(GeH₃)–OH", "note": "Associative. Its zero leaves out the coming together of HF and H₃O⁺ from a dilute bath, whose free energy is +21 kJ/mol by ωB97M-V at 1 mol/L, from three waters round each. Its record lists a doubt.", "ωB97M-V": 10.9, "PBE0-D3(BJ)": 16.8, "r²SCAN-D4": 18.9, "LC-ωPBE-D3(BJ)": 14.3, "ωB97M-V in C-PCM": 28.0}, {"member": "GeH(GeH₃)₂–OH", "note": "Associative. Its zero leaves out the coming together of HF and H₃O⁺ from a dilute bath, whose free energy is +21 kJ/mol by ωB97M-V at 1 mol/L, from three waters round each. Its record lists a doubt.", "ωB97M-V": 10.1, "PBE0-D3(BJ)": 17.8, "r²SCAN-D4": 18.6, "LC-ωPBE-D3(BJ)": 13.6, "ωB97M-V in C-PCM": 27.5}, {"member": "Ge(GeH₃)₃–OH", "note": "Associative. Its zero leaves out the coming together of HF and H₃O⁺ from a dilute bath, whose free energy is +21 kJ/mol by ωB97M-V at 1 mol/L, from three waters round each.", "ωB97M-V": 10.1, "PBE0-D3(BJ)": 20.3, "r²SCAN-D4": 19.7, "LC-ωPBE-D3(BJ)": 15.5, "ωB97M-V in C-PCM": 20.8}], "agreement": {"margin": 4.0, "all methods": {"on_each_member's_sign": {"agree": 4, "disagree": 0}, "on_each_pair's_order": {"agree": 0, "disagree": 0, "too_close_to_tell": 6}}, "PBE0-D3(BJ) against ωB97M-V": {"on_each_member's_sign": {"agree": 4, "disagree": 0}, "on_each_pair's_order": {"agree": 0, "disagree": 0, "too_close_to_tell": 6}, "mean_difference": 7.65, "mean_absolute_difference_as_percent_of_the_mean_size": 72.5, "mean_absolute_difference_in_changes_between_members_as_percent_of_their_mean_size": null}, "r²SCAN-D4 against ωB97M-V": {"on_each_member's_sign": {"agree": 4, "disagree": 0}, "on_each_pair's_order": {"agree": 0, "disagree": 0, "too_close_to_tell": 6}, "mean_difference": 8.0, "mean_absolute_difference_as_percent_of_the_mean_size": 75.8, "mean_absolute_difference_in_changes_between_members_as_percent_of_their_mean_size": null}, "LC-ωPBE-D3(BJ) against ωB97M-V": {"on_each_member's_sign": {"agree": 4, "disagree": 0}, "on_each_pair's_order": {"agree": 0, "disagree": 0, "too_close_to_tell": 6}, "mean_difference": 4.5, "mean_absolute_difference_as_percent_of_the_mean_size": 42.7, "mean_absolute_difference_in_changes_between_members_as_percent_of_their_mean_size": null}, "ωB97M-V in C-PCM against ωB97M-V": {"on_each_member's_sign": {"agree": 4, "disagree": 0}, "on_each_pair's_order": {"agree": 0, "disagree": 0, "too_close_to_tell": 6}, "mean_difference": 11.2, "mean_absolute_difference_as_percent_of_the_mean_size": 107.6, "mean_absolute_difference_in_changes_between_members_as_percent_of_their_mean_size": null}}}, {"quantity": "the path's highest free energy above the separate reactants at 25 °C, in kJ/mol", "methods_and_checks": ["Each cluster is a free molecule, whose name gives the bond that breaks after a dash, or as atoms 1 and 2 of its SMILES, and one step's rate isn't a film's etch rate. The functionals' values are def2-TZVPD single points by PySCF 2.15.1, in SMD water unless another continuum is named, on B3LYP-D4's structures, which a learned potential proposed, and with B3LYP-D4's vibrations. Any CCSD(T) is Psi4 1.11's DLPNO, with MP2's correction to the basis limit and ωB97M-V's solvation. The separate reactants are the cluster alone, and the etchant with its waters, each at 1 mol/L but for water, which is pure. Every method's barrier is along the path whose top is the lowest found by ωB97M-V, though it may start from a minimum beside that path, and every method's highest free energy is on that same path, which needn't be the lowest by the other methods. These calculations missed their check against measurements. ωB97M-V's barriers are 13 kJ/mol (17%) off on average for molecules in water, and order 49 of 53 clearly different pairs rightly, but its differences are about as far off as the measured ones are large. Against films' etch rates it's 27 kJ/mol (30%) off for Si, Ge and their compounds, and 44 (54%) too low for metals' oxides. It orders only 24 of 35 clear pairs of films rightly, and wrongly makes nitride faster than silica in dilute HF, and Ge slower than Si in H₂O₂.", "The etchant's parts start together, and the cost of bringing them together from a dilute bath is left out."], "members": [{"member": "GeH₃–OH", "ωB97M-V": 11.1, "PBE0-D3(BJ)": 17.9, "r²SCAN-D4": 17.0, "LC-ωPBE-D3(BJ)": 16.8, "CCSD(T)": 15.6, "ωB97M-V in C-PCM": 10.9}, {"member": "GeH₂(GeH₃)–OH", "ωB97M-V": 10.9, "PBE0-D3(BJ)": 16.8, "r²SCAN-D4": 18.9, "LC-ωPBE-D3(BJ)": 14.3, "ωB97M-V in C-PCM": 28.0}, {"member": "GeH(GeH₃)₂–OH", "ωB97M-V": 10.1, "PBE0-D3(BJ)": 17.8, "r²SCAN-D4": 18.6, "LC-ωPBE-D3(BJ)": 13.6, "ωB97M-V in C-PCM": 27.5}, {"member": "Ge(GeH₃)₃–OH", "ωB97M-V": 10.1, "PBE0-D3(BJ)": 20.3, "r²SCAN-D4": 19.7, "LC-ωPBE-D3(BJ)": 15.5, "ωB97M-V in C-PCM": 20.8}], "agreement": {"margin": 4.0, "all methods": {"on_each_member's_sign": {"agree": 4, "disagree": 0}, "on_each_pair's_order": {"agree": 0, "disagree": 0, "too_close_to_tell": 6}}, "PBE0-D3(BJ) against ωB97M-V": {"on_each_member's_sign": {"agree": 4, "disagree": 0}, "on_each_pair's_order": {"agree": 0, "disagree": 0, "too_close_to_tell": 6}, "mean_difference": 7.65, "mean_absolute_difference_as_percent_of_the_mean_size": 72.5, "mean_absolute_difference_in_changes_between_members_as_percent_of_their_mean_size": null}, "r²SCAN-D4 against ωB97M-V": {"on_each_member's_sign": {"agree": 4, "disagree": 0}, "on_each_pair's_order": {"agree": 0, "disagree": 0, "too_close_to_tell": 6}, "mean_difference": 8.0, "mean_absolute_difference_as_percent_of_the_mean_size": 75.8, "mean_absolute_difference_in_changes_between_members_as_percent_of_their_mean_size": null}, "LC-ωPBE-D3(BJ) against ωB97M-V": {"on_each_member's_sign": {"agree": 4, "disagree": 0}, "on_each_pair's_order": {"agree": 0, "disagree": 0, "too_close_to_tell": 6}, "mean_difference": 4.5, "mean_absolute_difference_as_percent_of_the_mean_size": 42.7, "mean_absolute_difference_in_changes_between_members_as_percent_of_their_mean_size": null}, "ωB97M-V in C-PCM against ωB97M-V": {"on_each_member's_sign": {"agree": 4, "disagree": 0}, "on_each_pair's_order": {"agree": 0, "disagree": 0, "too_close_to_tell": 6}, "mean_difference": 11.2, "mean_absolute_difference_as_percent_of_the_mean_size": 107.6, "mean_absolute_difference_in_changes_between_members_as_percent_of_their_mean_size": null}}}]}